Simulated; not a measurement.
{"formula": "VPd11", "space_group": "Cmmm", "property": "magnetic ground state among collinear orders", "method": {"name": "r²SCAN", "program": "dft", "known_error": "On metals of V to Ni other than oxides and halides in our tests, it told rightly whether a magnet has a net moment or is an antiferromagnet in 82 of 96, made strong magnets' net moments 14% too large on average, and gave moments to 13 of 22 that have no magnetic order. Its competing phases and elements may have used any of our builds. Put on one zero, their energies agreed within 0.13 meV per atom in nine of ten, but about one magnetic run in fifty ended in another state."}, "notes": ["The moments are spins alone, and a site's is that within a sphere whose radius is about 0.4 of its atom's shortest bond.", "A label such as Pd1 counts that element's sites, in the structure's order.", "Moments that are too large can reverse the polarisation's sign, as they do in iron.", "In our tests r²SCAN made most magnetic metals' net moments too large, a few by over half. A weak moment can be several times too large, and even a large one may not be real."], "caution": "Some of these results are doubtful; see the notes after them.", "structure": {"cell": {"a": 3.862, "b": 11.693, "c": 7.816}, "sites": [["V", "2a", 0, 0, 0], ["Pd", "2d", 0, 0, 0.5], ["Pd", "4i", 0, 0.338, 0], ["Pd", "4j", 0, 0.3336, 0.5], ["Pd", "4l", 0, 0.5, 0.2405], ["Pd", "8n", 0, 0.1644, 0.2439]], "relaxed_in": "r²SCAN", "starting_structure": "a guess, made by putting other elements into another crystal's structure, and relaxing or resizing it with learned potentials"}, "values": {"magnetic_order": "ferrimagnetic", "kind_of_order_is_decided_in_this_method": false, "net_moment_μB_per_formula_unit": 0.23, "magnetisation_T": 0.015, "site_moments_μB": {"V": -0.82, "Pd1": 0.1, "Pd2": 0.09, "Pd3": 0.11, "Pd4": 0.11, "Pd5": 0.12}, "spin_polarisation_at_fermi_level_percent": -25, "list_of_orders": [{"order": "parallel spins on V", "energy_meV_per_magnetic_atom": 0}, {"order": "spins opposed in none of the V–V pairs at 3.86 Å, all at 6.16 Å and none at 7.82 Å", "energy_meV_per_magnetic_atom": 4.2}, {"order": "spins opposed in all of the V–V pairs at 3.86 Å, half at 6.16 Å and none at 7.82 Å", "energy_meV_per_magnetic_atom": 4.3}, {"order": "spins opposed in none of the V–V pairs at 3.86 Å, none at 6.16 Å and all at 7.82 Å", "energy_meV_per_magnetic_atom": 5.2}]}, "ground_state": {"method": "r²SCAN", "program": "dft", "energy_above_hull_meV_per_atom": 1}, "notes_on_the_results": {"notes": ["By their coarse meshes of k-points, the list's energies can be several meV off.", "The polarisation is averaged over about 0.1 eV, and is negative since it favours the minority spin.", "The magnetic order is undecided, since the lowest states are too close to rank with confidence. The values are for one of them. The largest moments, on V, are outweighed by an opposed spin that is spread over the other atoms and between them. DFT often gives a metal weak moments that the real one lacks, so this one's may not be real.", "This is the lowest state found from seven collinear starts. The list's distances and energies, per V, are from rougher runs with fewer k-points, on the structure relaxed from parallel spins. With the two compared states relaxed and with the full k-points, the best other state whose large spins aren't parallel lies 3.5 meV per V higher. The list leaves out further states, from +5.5 up."]}}